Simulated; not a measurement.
{"material": "amorphous Ge₃₂Si₁₀Te₃₆.₅Se₂₁.₅", "family": "chalcogenide glasses", "design": {"Ge": 32, "As": 0, "Sb": 0, "Si": 10, "Ga": 0, "chalcogens": {"Te": 63, "Se": 37}}, "nominal_atomic_percent": {"Ge": 32, "Si": 10, "Te": 36.54, "Se": 21.46}, "method": "One small cell of this glass, which a learned potential quenched from the melt. r²SCAN-D3 in the DFT code relaxed the atoms without spin, in a cell whose volume the potential had set, and HSE06 was run on the result. A gap lies between a cell's highest filled and lowest empty levels at Γ. The gap without tail states leaves about four orbitals per hundred atoms out of each band. The formation energy is from the elements' crystals, with no correction. The quench is many orders of magnitude faster than any real melt's, and the glass has no hydrogen or pores, so a deposited film may be denser or lighter. This composition may crystallise or unmix when it is really melted. In tests r²SCAN-D3 lowered the potential's resting cells by 20 to 75 meV/atom, so the potential's structures are approximate.", "check_against_measurements": "None of these values has been checked against measurements.", "atoms_in_the_cell": {"Ge": 25, "Se": 17, "Si": 8, "Te": 29}, "shows_crystalline_order": false, "formation_energy_ev_per_atom": -0.067, "r2scan_gap_ev": 0.516, "r2scan_gap_without_tail_states_ev": 1.264, "hse06_gap_ev": 0.84, "hse06_gap_without_tail_states_ev": 1.63, "relaxation": {"converged": true, "steps": 10, "energy_change_ev": -1.756, "largest_force_left_ev_per_angstrom": 0.039}, "structure_from_the_learned_potential": {"cubic_cell_side_angstrom": 13.591, "positions_angstrom": {"Ge": [[4.679, 8.063, 0.854], [8.289, 10.537, 0.855], [4.849, 4.164, 8.413], [4.559, 2.941, 4.877], [12.178, 0.495, 9.204], [9.621, 7.075, 4.594], [5.954, 1.495, 6.344], [7.655, 12.612, 2.399], [9.533, 8.869, 7.663], [5.258, 10.828, 6.565], [6.022, 10.158, 11.102], [13.174, 5.142, 13.274], [3.662, 1.261, 3.143], [8.37, 0.876, 11.838], [13.536, 11.397, 6.927], [1.716, 7.66, 1.081], [3.787, 11.125, 3.098], [11.128, 9.966, 9.613], [6.306, 7.189, 6.684], [7.5, 2.22, 1.127], [7.997, 3.148, 3.417], [4.909, 13.134, 7.539], [2.293, 9.582, 4.484], [13.473, 0.881, 12.559], [12.997, 6.397, 11.197]], "Se": [[1.471, 0.938, 2.076], [0.148, 2.43, 10.531], [11.606, 0.715, 3.484], [0.057, 3.949, 3.525], [0.522, 1.076, 5.868], [11.955, 6.527, 5.264], [10.132, 1.848, 10.017], [2.576, 10.292, 10.772], [6.888, 3.014, 7.927], [4.911, 10.511, 0.067], [5.372, 6.42, 8.824], [11.502, 3.399, 13.243], [7.532, 3.085, 12.509], [10.032, 4.379, 2.889], [3.533, 12.995, 4.666], [12.274, 8.67, 11.735], [11.301, 5.303, 9.939]], "Si": [[11.066, 8.213, 0.064], [3.272, 12.464, 10.406], [0.082, 1.677, 3.696], [3.131, 5.373, 11.618], [11.828, 0.927, 5.747], [11.645, 3.292, 10.961], [11.631, 4.406, 4.553], [2.778, 11.001, 12.944]], "Te": [[2.376, 13.469, 8.322], [2.07, 4.514, 0.182], [1.649, 6.553, 9.932], [9.783, 9.731, 5.206], [13.126, 9.053, 8.154], [10.942, 12.537, 7.064], [5.551, 0.405, 1.314], [5.772, 12.863, 10.126], [6.133, 10.267, 4.108], [3.081, 9.412, 6.975], [1.039, 10.36, 1.009], [8.88, 6.289, 7.172], [6.104, 4.85, 3.991], [2.985, 4.051, 6.602], [2.613, 13.568, 12.603], [7.502, 8.054, 1.613], [9.496, 0.495, 0.8], [10.848, 3.099, 6.591], [10.851, 10.308, 1.433], [8.045, 0.841, 4.838], [8.519, 10.783, 11.833], [6.956, 9.543, 8.185], [5.115, 6.891, 12.069], [13.451, 10.488, 4.397], [2.352, 7.15, 3.63], [12.524, 6.791, 1.606], [3.985, 3.182, 10.665], [12.353, 12.367, 11.192], [8.971, 6.898, 13.139]]}}, "structure_relaxed_by_dft": {"cubic_cell_side_angstrom": 13.591, "positions_angstrom": {"Ge": [[4.702, 8.213, 0.776], [8.09, 10.628, 0.701], [4.847, 4.355, 8.409], [4.612, 3.006, 4.909], [12.149, 0.529, 9.082], [9.604, 7.098, 4.437], [5.99, 1.593, 6.403], [7.537, 12.188, 2.917], [9.943, 9.055, 7.352], [5.128, 10.707, 6.683], [5.858, 10.004, 10.802], [13.28, 5.168, 13.324], [3.756, 1.207, 3.397], [8.318, 0.884, 11.696], [13.458, 11.253, 6.919], [1.878, 7.853, 1.057], [3.595, 11.355, 3.123], [11.09, 10.004, 9.78], [6.393, 7.422, 6.755], [7.638, 1.89, 1.165], [8.048, 2.996, 3.352], [4.842, 13.127, 7.296], [2.134, 9.753, 4.433], [13.493, 0.678, 12.615], [13.18, 6.369, 11.179]], "Se": [[1.667, 1.056, 2.135], [0.283, 2.363, 10.8], [11.56, 0.583, 3.41], [0.038, 3.811, 3.623], [0.402, 0.848, 5.837], [11.983, 6.501, 5.094], [10.154, 1.982, 10.092], [2.365, 10.554, 10.682], [6.854, 3.12, 7.975], [4.933, 10.624, 13.404], [5.479, 6.552, 8.907], [11.51, 3.569, 13.29], [7.395, 2.995, 12.717], [10.078, 4.146, 2.886], [3.353, 13.083, 4.959], [12.311, 8.559, 11.785], [11.61, 5.227, 9.84]], "Si": [[11.032, 8.16, 0.096], [3.247, 12.642, 10.324], [0.046, 1.539, 3.704], [3.263, 5.424, 11.742], [11.705, 0.801, 5.713], [11.787, 3.278, 11.03], [11.617, 4.35, 4.613], [2.741, 11.105, 12.903]], "Te": [[2.515, 0.25, 8.305], [2.142, 4.511, 0.251], [1.879, 6.824, 10.127], [9.735, 9.828, 4.839], [12.728, 8.822, 7.941], [10.766, 12.532, 7.175], [5.57, 0.168, 1.621], [5.738, 12.74, 10.061], [5.914, 10.284, 4.159], [2.779, 9.574, 7.03], [1.057, 10.535, 1.024], [8.981, 6.518, 7.068], [6.21, 4.763, 3.878], [2.993, 4.139, 6.536], [2.7, 0.1, 12.575], [7.411, 8.057, 1.662], [9.443, 0.175, 0.498], [10.876, 3.03, 6.619], [10.729, 10.359, 1.195], [8.042, 0.871, 4.961], [8.395, 10.347, 11.677], [7.096, 9.768, 8.059], [5.398, 6.554, 12.404], [13.183, 10.307, 4.406], [2.491, 7.308, 3.614], [12.718, 6.931, 1.559], [3.959, 3.296, 10.602], [12.316, 12.317, 11.034], [9.021, 6.628, 13.516]]}}, "run_times": ["a learned potential's quench at 0.5 K/ps in LAMMPS, 4 melts to a run, 4 runs (400 to 401 atoms): 6,822 to 7,426 s each on 4 vCPUs (AMD EPYC).", "a learned potential's quench of 6 small cells in LAMMPS (79 atoms): 278 s on 4 vCPUs (AMD EPYC).", "r²SCAN-D3 relaxation, 6 runs (79 to 80 atoms): 119 to 247 s each on 16 vCPUs (AMD EPYC).", "r²SCAN-D3 single point, 6 runs (79 to 80 atoms): 12 to 20 s each on 16 vCPUs (AMD EPYC, Intel Xeon).", "HSE06 single point, 6 runs (79 to 80 atoms): 29 to 60 s each on 16 vCPUs (AMD EPYC)."]}